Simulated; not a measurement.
{"property": "ideal tensile strength", "host": "WS2", "host_structure": "2H", "load": "tension along [0 0 0 1]", "series": ["Ideal strengths of 2H-WS2", "The ideal strength of 2H crystals in tension along [0 0 0 1]"], "definition": "The crystal is stretched along [0 0 0 1], which is z, with its atoms and the other five stresses relaxed. The x axis is along [2 -1 -1 0]. The ideal strength is the first peak of the true stress against the engineering strain, along a path that keeps the cell's periodicity and the symmetry that the load leaves. It is an upper bound for a crystal with no defects, and real ones usually fail far below it.", "method": "r²SCAN+rVV10, rev-vdW-DF2 and optB88-vdW each relaxed the crystal and followed its own path, in VASP 6.6.1 (a patched build), in a cell of 6 atoms with 1,024 k-points and Gaussian smearing of 0.1 eV. All values are from plane waves to 600 eV and the PAW datasets W_sv_GW and S_h. Stresses were corrected for the basis's Pulay stress. An optimiser of ours relaxed whatever the load's symmetry leaves free, until what was left should change the stress by about 1% or 0.02 GPa, though a point, even the peak, can be some 6% high where the crystal is about to give way. The highest point was then nudged, within that symmetry, and relaxed again more tightly. A fall of under 2% or 0.03 GPa isn't counted as a peak. The peak is the highest calculated point, so its strain can be off by half a step, and its stress can be about 2% low. The runs had no spin. r²SCAN+rVV10's path was tested near its highest stress, and further back if it was unstable there. The test took the phonons by finite displacements (Phonopy), at the 4 wavevectors of a supercell of 24 atoms with 81 k-points, and long waves in every direction from the elastic constants under that stress. It misses instabilities at other wavevectors, and any that has healed by that strain. Wavevectors are in the conventional cell's reciprocal vectors. Gaps are those on the k-mesh. There is no spin–orbit coupling, zero-point motion or temperature.", "known_errors": "On the cases calculated so far, the main method missed its check against published measurements, most of them taken from abstracts or at second hand: the limit in tension should be at least the strength of the best whiskers, nanowires and sheets, and was 2.4 times that at the median of 31 axes. But it was over 10% below in 5, mostly fcc metals along [1 1 0], whose measurements are themselves doubtful. Over all, the order was right in 84% of the pairs whose measurements differ by over 30%. In a sample of cases, a finer k-mesh with less smearing moved most peaks by under 1%, but several metals' by up to 7%. Where a curve pauses, the mesh can also decide whether that pause counts as the first peak, and so change the value severalfold. Single points in a second code, our DFT code, on the same structures gave most peak stresses within 2%, and all over 1 GPa within 6%. ", "peak_stress_GPa": {"r2SCAN+rVV10": 1.81}, "strain_at_the_peak_percent": {"r2SCAN+rVV10": 10.0, "rev-vdW-DF2": 9.4, "optB88-vdW": 11.0}, "how_the_path_ends": {"r2SCAN+rVV10, rev-vdW-DF2 and optB88-vdW": "The stress passes through a smooth peak."}, "earlier_instability": "In r²SCAN+rVV10 no tested phonon or long wave is clearly unstable at a strain of 7.5%, where the stress is 97% of its highest.", "peak_stress_over_modulus_under_this_load_r2SCAN+rVV10": 0.036, "unstrained_crystal": {"space_group": "P6_3/mmc (194)", "conventional_cell_to_which_the_indices_refer": {"r2SCAN+rVV10": {"a_ang": 3.17, "c_ang": 12.481, "gamma": 120.0}, "rev-vdW-DF2": {"a_ang": 3.171, "c_ang": 12.43, "gamma": 120.0}, "optB88-vdW": {"a_ang": 3.194, "c_ang": 12.537, "gamma": 120.0}}, "modulus_under_this_load_from_the_elastic_constants_r2SCAN+rVV10_GPa": 50, "the_same_from_a_parabola_through_the_path's_first_three_points_r2SCAN+rVV10_GPa": 50, "structure_r2SCAN+rVV10": {"cell_ang": [[3.17, 0.0, 0.0], [-1.585, 2.746, 0.0], [0.0, 0.0, 12.481]], "atoms_ang": ["W 0.000 1.830 3.120", "W 1.585 0.915 9.361", "S 0.000 1.830 7.799", "S 1.585 0.915 1.559", "S 1.585 0.915 4.682", "S 0.000 1.830 10.923"]}}, "path_r2SCAN+rVV10": {"columns": ["strain_percent", "stress_GPa", "energy_meV_per_atom", "volume_change_percent", "strain_along_x_percent", "strain_along_y_percent", "the_W–S_bond_that_stretches_most_ang", "space_between_layers_ang", "gap_eV"], "rows": ["0.0 | 0.0 | 0.0 | 0.0 | 0.0 | 0.0 | 2.406 | 3.117 | 1.15", "1.0 | 0.46 | 0.2 | 0.9 | 0.0 | 0.0 | 2.407 | 3.177 | 1.2", "2.5 | 0.96 | 1.4 | 2.4 | -0.1 | -0.1 | 2.407 | 3.268 | 1.28", "5.0 | 1.49 | 5.0 | 4.8 | -0.1 | -0.1 | 2.407 | 3.421 | 1.4", "7.5 | 1.75 | 9.6 | 7.2 | -0.1 | -0.1 | 2.408 | 3.575 | 1.51", "8.8 | 1.79 | 12.1 | 8.5 | -0.1 | -0.1 | 2.408 | 3.653 | 1.56", "10.0 | 1.81 | 14.6 | 9.7 | -0.1 | -0.1 | 2.408 | 3.731 | 1.61", "12.5 | 1.74 | 19.6 | 12.2 | -0.1 | -0.1 | 2.407 | 3.888 | 1.7"]}, "tests_of_stability_r2SCAN+rVV10": {"columns": ["strain_percent", "lowest_phonon", "stiffness_of_the_softest_long_wave_GPa"], "rows": ["7.5 | 0.41 THz at Γ | 3.9"]}, "at_the_highest_stress_r2SCAN+rVV10": {"space_group": "P6_3/mmc (194)", "stresses_xx_yy_zz_yz_xz_xy_GPa_tension_positive": [0.0, 0.0, 1.81, 0.0, 0.0, 0.0], "bonds_in_the_cell_with_their_lengths_unstrained_and_here_ang": ["12 W–S: 2.41 to 2.41"], "structure": {"cell_ang": [[3.166, 0.0, 0.0], [-1.583, 2.742, 0.0], [0.0, 0.0, 13.73]], "atoms_ang": ["W 0.000 1.828 3.432", "W 1.583 0.914 10.297", "S 0.000 1.828 8.730", "S 1.583 0.914 1.866", "S 1.583 0.914 4.999", "S 0.000 1.828 11.864"]}}, "run_times": ["r²SCAN+rVV10 relaxation of the crystal, in VASP (6 atoms): 922 s on 16 vCPUs (AMD EPYC).", "r²SCAN+rVV10 relaxations along the path, in VASP (6 atoms): 1,042 s on 16 vCPUs (AMD EPYC).", "r²SCAN+rVV10 phonons and stiffness of the unstrained crystal, in VASP (24 atoms): 1,774 s on 32 vCPUs (Intel Xeon).", "r²SCAN+rVV10 phonons and stiffness of the strained crystal, in VASP (24 atoms): 1,876 s on 32 vCPUs (AMD EPYC).", "rev-vdW-DF2 relaxation of the crystal, in VASP (6 atoms): 367 s on 16 vCPUs (AMD EPYC).", "rev-vdW-DF2 relaxations along the path, in VASP (6 atoms): 909 s on 16 vCPUs (AMD EPYC).", "optB88-vdW relaxation of the crystal, in VASP (6 atoms): 239 s on 16 vCPUs (AMD EPYC).", "optB88-vdW relaxations along the path, in VASP (6 atoms): 899 s on 16 vCPUs (AMD EPYC)."]}